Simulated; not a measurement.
{"formula": "Sc3Mg2In", "space_group": "P-3m1", "property": "magnetic ground state among collinear orders", "method": {"name": "r²SCAN", "program": "dft", "known_error": "On metals with no moment on V to Ni or in an f shell in our tests, it told rightly whether a magnet has a net moment or is an antiferromagnet in 4 of 7, gave moments to 7 of 18 that have no magnetic order, and made weak magnets' moments several times too large. Its competing phases and elements may have used any of our builds. Put on one zero, their energies agreed within 0.13 meV per atom in nine of ten, but about one magnetic run in fifty ended in another state."}, "notes": ["The moments are spins alone, and a site's is that within a sphere whose radius is about 0.4 of its atom's shortest bond.", "A label such as Sc1 counts that element's sites, in the structure's order."], "caution": "Some of these results are doubtful; see the notes after them.", "values": {"magnetic_order": "antiferromagnetic", "kind_of_order_is_decided_in_this_method": false, "net_moment_μB_per_formula_unit": 0.0, "site_moments_μB": {"Sc1": [0.14, -0.14], "Sc2": [0.2, -0.2]}, "list_of_orders": [{"order": "the ground state's order (spins opposed in 1/3 of the Sc2–Sc2 pairs at 3.56 Å and 2/3 at 5.04 Å)", "energy_meV_per_magnetic_atom": -2.8}, {"order": "spins opposed in none of the Sc2–Sc2 pairs at 3.56 Å and 1/3 at 5.04 Å", "energy_meV_per_magnetic_atom": -2.2}, {"order": "parallel spins (0.1 μB on Sc)", "energy_meV_per_magnetic_atom": -1.4}, {"order": "no moments", "energy_meV_per_magnetic_atom": 0}]}, "structure": {"cell": {"a": 5.041, "c": 6.185}, "sites": [["Sc", "1a", 0, 0, 0], ["Sc", "2d", "1/3", "2/3", 0.3343], ["Mg", "2d", "1/3", "2/3", 0.8443], ["In", "1b", 0, 0, 0.5]], "relaxed_in": "r²SCAN", "starting_structure": "a guess, made by putting other elements into another crystal's structure, and relaxing or resizing it with learned potentials"}, "ground_state": {"method": "r²SCAN", "program": "dft", "energy_above_hull_meV_per_atom": 6}, "notes_on_the_results": {"notes": ["By their coarse meshes of k-points, the list's energies can be several meV off.", "Learned potentials relaxed some other structures of this formula and put them higher, and DFT didn't calculate them, so one may still be lower.", "The magnetic order is undecided, since the lowest states are too close to rank with confidence. One of them has a net moment of 0.3 μB per formula unit, and the values are for another. Spins are opposed in 1/3 of the Sc2–Sc2 pairs at 3.56 Å and in 1/3 of the Sc1–Sc2 pairs at 3.57 Å. The spins form alternating (011) layers, 3.6 Å apart. DFT often gives a metal weak moments that the real one lacks, so this one's may not be real.", "This is the lowest state found from nine collinear starts. The list's distances and energies, per Sc, are from rougher runs with fewer k-points, on the structure relaxed from parallel spins. With the full k-points, and relaxed only where that promised a gain, this state lies 3.1 meV per Sc below parallel spins.", "In its magnetic order, a distortion strains the crystal by up to 1.1%, which is averaged out in the structure that is given."]}}